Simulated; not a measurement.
{"material": "Cmc2₁ BaZnF₄(010) on Pbcn MgTe₂O₅(001)", "family": "junctions of semiconductors and insulators", "design": {"substrate": "MgTe2O5", "film": "BaZnF4", "fit": 1}, "method": "One abrupt interface between two stoichiometric slabs in vacuum, at 0 K, with the film strained to the substrate. Indices are on the axes of each space group's standard setting. Each crystal was relaxed beforehand in r²SCAN+rVV10 in VASP. The learned potential PET-MAD ranked its faces and endings, and with D3 chose the arrangement, and but for magnetic metals and some other magnets set the film's thinning and inner displacements and each slab's far face, which DFT holds as they are. r²SCAN+rVV10 in our DFT code (PAW, 480 eV, dipole correction) relaxed up to 6 Å on each side of the interface, and the same atoms of each slab alone, for up to three pairs of endings. The values are those of the pair with the highest work of separation less the cost of its two cuts, which is the potential's less what the bare slabs gain in DFT. Band edges are those of the unstrained bulk crystals in HSE06, plus any spin–orbit shift from r²SCAN in VASP, lined up by the atoms' potentials in each slab's middle, and followed to the interface along any field there.", "check_against_measurements": {"summary": "The valence offsets were compared with published measurements on 103 pairs, whatever face was measured, and the conduction offsets on 40, many of them derived from measured gaps. They were 0.91 and 0.93 eV off (root mean square). Half of the valence offsets were within 0.38 eV, but 19 missed by over 1 eV, and the worst by 3.9 eV. Sorted afterwards, those with a face that is said to be made neutral by a partly filled plane, or with a warning of a field, did no better than predicting no change, and those with a gap of over 6 eV were about 1.2 eV off. The work and the dipole are unchecked. About a fifth of the library was added after this comparison: most of its magnets, ordered alloys and semimetals, every crystal of over 24 atoms, and those with Pr, Nd or a noble gas.", "properties": {"valence offset": {"bar": "missed, with a mean error in a change of 0.92 eV, against a bar of 0.35 and 1.76 for predicting no change", "least_change_taken_as_resolved": "0.95 eV"}, "conduction offset": {"bar": "missed, with a mean error in a change of 0.70 eV, against a bar of 0.35 and 1.42 for predicting no change", "least_change_taken_as_resolved": "0.95 eV"}}}, "known_limit": "Our DFT code often warns that a k-mesh, which is shifted off Γ, lacks the crystal's symmetry. For 107 bulk crystals with that warning, the HSE06 gaps were within 0.1 eV of VASP's. Its effect on the slabs is untested.", "warnings": ["Only those faces of MgTe₂O₅ that have small cells were tried, so it may have one of lower energy.", "Nothing tests how far the two crystals would react in time, or whether this interface could be grown. Other faces, endings or oxygen contents can give very different values."], "caution": "Some of these results are doubtful; see the notes after them.", "substrate": {"formula": "MgTe2O5", "space_group": "Pbcn", "lattice_lengths_A": [7.217, 10.587, 5.939], "face": "(001)", "cells_in_the_ending": 1, "outer_planes_before_relaxing": "Te₂O₂, O₂ at 1.1 Å, Mg₂O₂ at 1.5 Å, O₂ at 1.8 Å (the cut goes through a plane of Te₄O₂, and leaves it partly filled, with Te₂O₂)", "on_the_relaxed_bare_face": "each element's outermost atom lies at a depth of 0.0 Å for Te, 0.4 Å for O and 1.5 Å for Mg", "hse06_gap_eV": 3.27, "r2scan_rvv10_gap_without_spin_orbit_coupling_eV": 2.68, "spin_orbit_coupling_included": true, "bare_ionisation_energy_eV": 5.12, "bare_electron_affinity_eV": 1.85}, "film": {"formula": "BaZnF4", "space_group": "Cmc2_1", "lattice_lengths_A": [4.213, 14.326, 5.765], "face": "(010)", "cells_in_the_ending": 1, "outer_planes_before_relaxing": "F, F at 0.4 Å, Ba at 0.8 Å, ZnF at 1.7 Å", "on_the_relaxed_bare_face": "each element's outermost atom lies at a depth of 0.0 Å for F, 0.9 Å for Ba and 1.4 Å for Zn", "note": "The lattice lengths are the unstrained crystal's, and the bare levels the strained film's.", "hse06_gap_eV": 7.17, "r2scan_rvv10_gap_without_spin_orbit_coupling_eV": 5.39, "spin_orbit_coupling_included": true, "bare_ionisation_energy_eV": 8.9, "bare_electron_affinity_eV": 1.73}, "fit": "3 cells of BaZnF₄(010) on 1 of MgTe₂O₅(001), with [10-1] along [100], in 76.4 Å² and 220 atoms; the film is strained by +4.5% and +0.4% in the plane and −1.9% along its normal", "values": {"valence_offset_eV": -3.55, "conduction_offset_eV": 0.35, "work_of_separation_J_per_m2": 0.3, "shortest_distance_across_A": 2.55, "interface_dipole_eV": 0.23, "alignment": "straddling (type I), with the lower conduction edge in MgTe₂O₅ and the higher valence edge in MgTe₂O₅"}, "standard_errors": {}, "definitions": {"valence_offset_eV": "The film's valence edge less the substrate's.", "conduction_offset_eV": "The film's conduction edge less the substrate's.", "work_of_separation_J_per_m2": "The energy to part the interface into two relaxed slabs, with the film still strained.", "shortest_distance_across_A": "The shortest distance between an atom of the substrate and one of the film.", "interface_dipole_eV": "How far joining raises the film's levels against the substrate's, from where a common vacuum level puts them."}, "search": ["the learned potential PET-MAD, with D3's dispersion, relaxed 32 placings, and has a work of separation of 0.35 J/m² for this one", "MgTe₂O₅ ends, before relaxing and in one cell of its face, in Te₂O₂, O₂ at 1.1 Å, Mg₂O₂ at 1.5 Å, O₂ at 1.8 Å (the cut goes through a plane of Te₄O₂, and leaves it partly filled, with Te₂O₂)", "BaZnF₄ ends, before relaxing and in one cell of its face, in F, F at 0.4 Å, Ba at 0.8 Å, ZnF at 1.7 Å"], "other_endings": [], "bonding": "shortest distance across 2.55 Å (F–Te, the film's atom first); contacts within 1.17 times their covalent radii and 0.7 Å of both atoms' shortest: Ba–O 2.6 per nm² at 2.92 Å", "structure": {"cell_A": [[7.217, 0.0, 0.0], [0.0, 10.587, 0.0], [0.0, 0.0, 56.0]], "symbols": "Te Te O O O O Mg Mg O O O O O O Te Te Te Te O O O O Mg Mg O O O O O O Te Te Te Te O O O O Mg Mg O O O O O O Te Te Te Te O O O O Mg Mg O O O O O O Te Te Te Te O O O O Mg Mg O O O O O O Te Te Te Te O O O O Mg Mg O O O O O O Te Te Te Te O O O O Mg Mg O O O O O O Te Te F F Ba Zn F F F F Zn Ba F F F F Ba Zn F F F F Zn Ba F F F F Ba Zn F F F F Zn Ba F F F F Ba Zn F F F F Zn Ba F F F F Ba Zn F F F F Zn Ba F F F F Ba Zn F F F F Zn Ba F F F F Ba Zn F F F F Zn Ba F F F F Ba Zn F F F F Zn Ba F F F F Ba Zn F F F F Zn Ba F F", "substrate_atoms": 112, "positions_from_the_learned_potential_A": [[4.75, 9.12, 7.06], [6.07, 3.82, 7.06], [6.33, 9.99, 7.4], [4.5, 4.7, 7.4], [4.92, 7.53, 8.05], [5.9, 2.23, 8.05], [0.07, 0.66, 8.59], [3.53, 5.96, 8.59], [0.08, 4.67, 8.27], [3.53, 9.96, 8.27], [1.46, 2.1, 8.8], [2.14, 7.39, 8.81], [2.52, 4.59, 9.64], [1.08, 9.88, 9.64], [0.97, 3.57, 9.82], [2.63, 8.86, 9.82], [6.29, 6.94, 9.91], [4.53, 1.65, 9.91], [4.69, 6.04, 10.25], [6.14, 0.74, 10.25], [5.9, 8.44, 10.99], [4.93, 3.15, 10.98], [0.02, 9.98, 11.4], [3.59, 4.69, 11.4], [0.02, 5.95, 11.37], [3.59, 0.65, 11.37], [2.18, 3.14, 11.79], [1.42, 8.43, 11.79], [1.07, 0.7, 12.58], [2.53, 5.99, 12.58], [2.65, 1.64, 12.84], [0.96, 6.93, 12.84], [4.57, 8.95, 12.91], [6.26, 3.65, 12.91], [6.14, 9.89, 13.17], [4.68, 4.6, 13.17], [4.99, 7.46, 13.96], [5.84, 2.17, 13.96], [0.0, 0.6, 14.36], [3.61, 5.89, 14.36], [0.0, 4.64, 14.36], [3.61, 9.94, 14.36], [1.38, 2.17, 14.75], [2.23, 7.46, 14.75], [2.53, 4.6, 15.55], [1.07, 9.89, 15.55], [0.96, 3.65, 15.81], [2.65, 8.95, 15.81], [6.26, 6.93, 15.88], [4.57, 1.64, 15.88], [4.68, 5.99, 16.14], [6.14, 0.7, 16.14], [5.84, 8.42, 16.93], [4.99, 3.13, 16.93], [0.0, 9.99, 17.33], [3.61, 4.7, 17.33], [0.0, 5.94, 17.33], [3.61, 0.65, 17.33], [2.23, 3.13, 17.72], [1.38, 8.42, 17.72], [1.07, 0.7, 18.52], [2.53, 5.99, 18.52], [2.65, 1.64, 18.78], [0.96, 6.93, 18.78], [4.57, 8.95, 18.85], [6.26, 3.65, 18.85], [6.14, 9.89, 19.11], [4.68, 4.6, 19.11], [4.99, 7.46, 19.9], [5.84, 2.17, 19.9], [0.0, 0.6, 20.3], [3.61, 5.89, 20.3], [0.0, 4.64, 20.3], [3.61, 9.94, 20.3], [1.38, 2.17, 20.69], [2.23, 7.46, 20.69], [2.53, 4.6, 21.49], [1.07, 9.89, 21.49], [0.96, 3.65, 21.75], [2.65, 8.95, 21.75], [6.26, 6.93, 21.82], [4.57, 1.64, 21.82], [4.66, 6.01, 22.07], [6.17, 0.73, 22.08], [5.85, 8.44, 22.87], [4.98, 3.19, 22.8], [0.0, 9.99, 23.28], [3.58, 4.73, 23.26], [0.01, 5.95, 23.25], [3.67, 0.7, 23.33], [2.27, 3.16, 23.69], [1.38, 8.45, 23.64], [1.11, 0.74, 24.45], [2.51, 6.04, 24.45], [2.69, 1.68, 24.78], [0.92, 6.99, 24.74], [4.6, 8.87, 24.89], [6.23, 3.59, 24.68], [6.17, 9.87, 25.08], [4.72, 4.64, 24.98], [5.0, 7.46, 26.05], [5.8, 2.18, 25.82], [7.17, 0.7, 26.11], [3.66, 5.95, 26.11], [0.14, 4.79, 25.97], [3.59, 10.01, 26.24], [1.28, 2.28, 26.66], [2.21, 7.56, 26.56], [2.78, 4.6, 27.35], [0.97, 10.13, 27.44], [1.03, 3.96, 27.46], [2.52, 9.11, 27.61], [3.49, 6.39, 48.94], [1.13, 8.09, 48.46], [3.54, 8.99, 48.0], [4.57, 5.61, 47.55], [5.67, 7.43, 47.26], [3.03, 6.74, 46.46], [0.54, 8.56, 45.8], [3.19, 9.25, 45.14], [2.06, 7.44, 44.91], [5.85, 7.28, 44.14], [3.34, 6.48, 43.77], [1.08, 8.13, 43.35], [2.29, 4.61, 41.96], [2.14, 10.01, 41.54], [2.24, 7.28, 41.17], [5.67, 7.43, 40.39], [4.39, 5.71, 40.19], [4.12, 8.56, 39.53], [6.53, 6.8, 38.74], [1.98, 7.48, 38.09], [0.86, 5.66, 37.89], [4.65, 5.52, 37.11], [4.55, 8.24, 36.74], [2.29, 9.9, 36.32], [3.49, 6.37, 34.93], [0.94, 8.24, 34.51], [3.44, 9.05, 34.15], [4.45, 5.65, 33.37], [5.59, 7.49, 33.09], [2.94, 6.81, 32.51], [0.56, 8.57, 31.75], [0.78, 5.75, 31.12], [2.11, 7.38, 30.82], [3.68, 3.68, 30.02], [3.49, 6.39, 29.83], [1.06, 8.01, 29.29], [5.9, 9.92, 48.94], [3.53, 1.03, 48.46], [5.95, 1.93, 48.0], [6.98, 9.14, 47.55], [0.86, 0.38, 47.26], [5.44, 10.27, 46.46], [2.95, 1.5, 45.8], [5.6, 2.2, 45.14], [4.47, 0.38, 44.91], [1.04, 0.22, 44.14], [5.75, 10.01, 43.77], [3.49, 1.07, 43.35], [4.69, 8.14, 41.96], [4.55, 2.95, 41.54], [4.65, 0.23, 41.17], [0.86, 0.37, 40.39], [6.8, 9.24, 40.19], [6.53, 1.5, 39.53], [1.72, 10.33, 38.74], [4.39, 0.42, 38.09], [3.26, 9.19, 37.89], [7.05, 9.05, 37.11], [6.95, 1.19, 36.74], [4.69, 2.84, 36.32], [5.9, 9.9, 34.93], [3.34, 1.18, 34.51], [5.86, 1.98, 34.18], [6.87, 9.2, 33.38], [0.8, 0.44, 33.13], [5.37, 10.34, 32.42], [3.06, 1.52, 31.78], [3.15, 9.23, 31.03], [4.43, 0.29, 30.73], [5.88, 7.29, 30.26], [5.78, 9.85, 29.74], [3.34, 1.0, 29.28], [1.08, 2.86, 48.94], [5.94, 4.56, 48.46], [1.14, 5.46, 48.0], [2.17, 2.08, 47.55], [3.27, 3.9, 47.26], [0.63, 3.22, 46.46], [5.35, 5.03, 45.8], [0.79, 5.73, 45.14], [6.87, 3.91, 44.91], [3.44, 3.75, 44.14], [0.94, 2.95, 43.77], [5.9, 4.6, 43.35], [7.1, 1.08, 41.96], [6.95, 6.48, 41.54], [7.05, 3.75, 41.17], [3.26, 3.9, 40.39], [1.98, 2.18, 40.19], [1.72, 5.03, 39.53], [4.12, 3.27, 38.74], [6.79, 3.95, 38.09], [5.67, 2.13, 37.89], [2.24, 1.99, 37.11], [2.14, 4.71, 36.74], [7.1, 6.37, 36.32], [1.08, 2.84, 34.93], [5.75, 4.71, 34.51], [1.04, 5.51, 34.17], [2.09, 2.18, 33.37], [3.17, 3.98, 33.13], [0.48, 3.24, 32.51], [5.38, 4.96, 31.77], [5.76, 2.12, 30.8], [6.97, 3.94, 30.83], [0.9, 0.32, 30.31], [1.2, 2.92, 29.93], [6.02, 4.71, 29.29]], "relaxed_positions_A": [[4.75, 9.12, 7.06], [6.07, 3.82, 7.06], [6.33, 9.99, 7.4], [4.5, 4.7, 7.4], [4.92, 7.53, 8.05], [5.9, 2.23, 8.05], [0.07, 0.66, 8.59], [3.53, 5.96, 8.59], [0.08, 4.67, 8.27], [3.53, 9.96, 8.27], [1.46, 2.1, 8.8], [2.14, 7.39, 8.81], [2.52, 4.59, 9.64], [1.08, 9.88, 9.64], [0.97, 3.57, 9.82], [2.63, 8.86, 9.82], [6.29, 6.94, 9.91], [4.53, 1.65, 9.91], [4.69, 6.04, 10.25], [6.14, 0.74, 10.25], [5.9, 8.44, 10.99], [4.93, 3.15, 10.98], [0.02, 9.98, 11.4], [3.59, 4.69, 11.4], [0.02, 5.95, 11.37], [3.59, 0.65, 11.37], [2.18, 3.14, 11.79], [1.42, 8.43, 11.79], [1.07, 0.7, 12.58], [2.53, 5.99, 12.58], [2.65, 1.64, 12.84], [0.96, 6.93, 12.84], [4.57, 8.95, 12.91], [6.26, 3.65, 12.91], [6.14, 9.89, 13.17], [4.68, 4.6, 13.17], [4.99, 7.46, 13.96], [5.84, 2.17, 13.96], [0.0, 0.6, 14.36], [3.61, 5.89, 14.36], [0.0, 4.64, 14.36], [3.61, 9.94, 14.36], [1.38, 2.17, 14.75], [2.23, 7.46, 14.75], [2.53, 4.6, 15.55], [1.07, 9.89, 15.55], [0.96, 3.65, 15.81], [2.65, 8.95, 15.81], [6.26, 6.93, 15.88], [4.57, 1.64, 15.88], [4.68, 5.99, 16.14], [6.14, 0.7, 16.14], [5.84, 8.42, 16.93], [4.99, 3.13, 16.93], [0.0, 9.99, 17.33], [3.61, 4.7, 17.33], [0.0, 5.94, 17.33], [3.61, 0.65, 17.33], [2.23, 3.13, 17.72], [1.38, 8.42, 17.72], [1.07, 0.7, 18.52], [2.53, 5.99, 18.52], [2.65, 1.64, 18.78], [0.96, 6.93, 18.78], [4.57, 8.95, 18.85], [6.26, 3.65, 18.85], [6.14, 9.89, 19.11], [4.68, 4.6, 19.11], [4.99, 7.46, 19.9], [5.84, 2.17, 19.9], [0.0, 0.6, 20.3], [3.61, 5.89, 20.3], [0.0, 4.64, 20.3], [3.61, 9.94, 20.3], [1.38, 2.17, 20.69], [2.23, 7.46, 20.69], [2.53, 4.6, 21.49], [1.07, 9.89, 21.49], [0.96, 3.65, 21.75], [2.65, 8.95, 21.75], [6.26, 6.93, 21.82], [4.57, 1.64, 21.82], [4.67, 6.01, 22.07], [6.16, 0.72, 22.09], [5.85, 8.42, 22.88], [5.0, 3.17, 22.8], [0.0, 9.99, 23.28], [3.6, 4.72, 23.26], [0.0, 5.94, 23.26], [3.68, 0.69, 23.36], [2.28, 3.15, 23.7], [1.37, 8.45, 23.65], [1.1, 0.75, 24.47], [2.52, 6.04, 24.44], [2.7, 1.67, 24.77], [0.92, 6.97, 24.72], [4.61, 8.86, 24.9], [6.23, 3.57, 24.7], [6.17, 9.86, 25.1], [4.73, 4.63, 24.98], [5.01, 7.45, 26.04], [5.79, 2.17, 25.83], [7.18, 0.7, 26.13], [3.66, 5.95, 26.1], [0.13, 4.77, 26.0], [3.61, 9.99, 26.26], [1.24, 2.28, 26.79], [2.23, 7.55, 26.6], [2.8, 4.58, 27.33], [1.01, 10.11, 27.46], [1.03, 3.99, 27.49], [2.55, 9.09, 27.61], [3.47, 6.38, 48.95], [1.1, 8.08, 48.47], [3.52, 8.98, 48.01], [4.55, 5.6, 47.55], [5.65, 7.43, 47.27], [3.01, 6.74, 46.47], [0.52, 8.55, 45.8], [3.17, 9.25, 45.14], [2.04, 7.43, 44.91], [5.83, 7.28, 44.14], [3.32, 6.47, 43.77], [1.06, 8.12, 43.35], [2.27, 4.6, 41.96], [2.12, 10.0, 41.54], [2.22, 7.28, 41.17], [5.65, 7.42, 40.39], [4.37, 5.71, 40.19], [4.1, 8.55, 39.54], [6.51, 6.79, 38.75], [1.96, 7.47, 38.09], [0.83, 5.65, 37.89], [4.63, 5.51, 37.11], [4.53, 8.24, 36.75], [2.27, 9.89, 36.32], [3.47, 6.36, 34.93], [0.92, 8.23, 34.51], [3.41, 9.05, 34.12], [4.43, 5.64, 33.37], [5.57, 7.47, 33.11], [2.92, 6.81, 32.53], [0.54, 8.57, 31.76], [0.74, 5.74, 31.18], [2.09, 7.36, 30.84], [3.69, 3.65, 29.95], [3.46, 6.36, 29.86], [1.03, 7.98, 29.33], [5.88, 9.91, 48.95], [3.51, 1.02, 48.47], [5.93, 1.92, 48.01], [6.96, 9.13, 47.55], [0.84, 0.37, 47.27], [5.42, 10.27, 46.47], [2.92, 1.49, 45.8], [5.58, 2.19, 45.14], [4.45, 0.37, 44.91], [1.02, 0.22, 44.14], [5.73, 10.0, 43.77], [3.47, 1.07, 43.35], [4.67, 8.13, 41.96], [4.53, 2.94, 41.54], [4.63, 0.22, 41.17], [0.84, 0.36, 40.39], [6.77, 9.23, 40.19], [6.51, 1.49, 39.54], [1.7, 10.32, 38.75], [4.37, 0.41, 38.09], [3.24, 9.18, 37.89], [7.03, 9.04, 37.11], [6.93, 1.18, 36.75], [4.67, 2.83, 36.32], [5.88, 9.89, 34.93], [3.32, 1.18, 34.51], [5.83, 1.98, 34.15], [6.85, 9.2, 33.38], [0.78, 0.44, 33.14], [5.34, 10.33, 32.46], [3.06, 1.51, 31.78], [3.14, 9.22, 31.07], [4.42, 0.29, 30.76], [5.85, 7.27, 30.27], [5.77, 9.84, 29.78], [3.35, 0.98, 29.29], [1.06, 2.85, 48.95], [5.92, 4.55, 48.47], [1.12, 5.45, 48.01], [2.15, 2.07, 47.55], [3.25, 3.9, 47.27], [0.6, 3.21, 46.47], [5.33, 5.02, 45.8], [0.76, 5.72, 45.14], [6.85, 3.9, 44.91], [3.42, 3.75, 44.14], [0.92, 2.94, 43.77], [5.88, 4.59, 43.35], [7.08, 1.07, 41.96], [6.93, 6.47, 41.54], [7.03, 3.75, 41.17], [3.24, 3.89, 40.39], [1.96, 2.18, 40.19], [1.7, 5.02, 39.54], [4.1, 3.26, 38.75], [6.77, 3.94, 38.09], [5.65, 2.12, 37.89], [2.22, 1.98, 37.11], [2.12, 4.71, 36.75], [7.08, 6.36, 36.32], [1.06, 2.83, 34.93], [5.73, 4.71, 34.51], [1.02, 5.51, 34.15], [2.07, 2.17, 33.36], [3.14, 3.97, 33.18], [0.45, 3.25, 32.55], [5.33, 4.92, 31.77], [5.75, 2.1, 30.82], [6.95, 3.93, 30.86], [0.9, 0.3, 30.27], [1.18, 2.9, 30.0], [6.0, 4.71, 29.32]], "largest_force_eV_per_A": 0.117}, "notes_on_the_results": {"warnings": ["MgTe₂O₅'s bare levels, and so the dipole, are those of its partly filled plane, and may be far from a real surface's. So may the line-up, where the crystals hardly bond."]}, "run_times": ["structure search with the learned potential PET-MAD and D3 (220 atoms): 898 s on 16 vCPUs (AMD EPYC).", "r²SCAN+rVV10 potentials and edges of a bulk crystal in our DFT code, 2 runs (12 to 32 atoms): 6 to 8 s each on 16 vCPUs (AMD EPYC).", "HSE06 band edges of a bulk crystal in our DFT code (32 atoms): 12 s on 60 vCPUs (AMD EPYC).", "HSE06 band edges of a bulk crystal in our DFT code (12 atoms): 31 s on 16 vCPUs (Intel Xeon).", "r²SCAN+rVV10 relaxation of a slab in our DFT code, 3 runs (108 to 220 atoms): 46 to 939 s each on 16 vCPUs (AMD EPYC).", "r²SCAN+rVV10 single point of a slab in our DFT code, 3 runs (108 to 220 atoms): 48 to 316 s each on 16 vCPUs (AMD EPYC)."]}